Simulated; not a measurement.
{"property": "energy of slip along a plane", "host": "Re", "host_structure": "hcp", "slip": "slip by 1/3[-1 2 -1 0] on (1 0 -1 0)", "condition": "+2% of biaxial strain", "series": ["The slip by 1/3[-1 2 -1 0] on (1 0 -1 0) in hcp Re, by biaxial strain"], "definition": "It's the generalised stacking-fault energy: the excess over the perfect crystal, for each unit of area, as the crystal above a plane slips on that below. Its highest value is the unstable fault energy, and isn't a dislocation's Peierls barrier. On the straight path the atoms and the cell relax only along the normal. Its second half mirrors its first. No atom relaxes along the vector, and the plane keeps its smallest cell, so a lower route may exist. The strain lies in the fault's plane, and the crystal is free along the normal.", "method": "r²SCAN, with plane waves and PAW, in a leaning periodic cell of 18 atoms with no vacuum, and one slip plane in its 21 Å. The learned potential PET-MAD mapped 121 shifts, up to 1.0 Å to either side of the straight path, in the unstrained neutral crystal. It found no route over 4% lower, and r²SCAN's top fell by under 2% when it was shaken and freed sideways. The plane waves faded out smoothly about a cutoff of 420 eV, with Gaussian smearing of 0.2 eV, and energies are taken to zero width. It was relaxed on 16×10×2 k-points, and its energy is on 31×19×4. The DFT code's search for lower electronic states ran on each final structure, and included magnetic ones. PBEsol, RPBE and LDA repeated the highest points as single points on r²SCAN's structures, at 330, 330 and 330 eV. The structures were scaled by 0.997 for PBEsol, 1.009 for RPBE and 0.992 for LDA, which brings the pure host to that functional's own volume. There is no spin–orbit coupling, and no vibration or temperature. Neighbours are listed out to 3.34 Å, or to 1.22 times the nearest one's distance if that is more.", "known_errors": "The energy of slip hasn't been checked against measurements. Cells half as long again moved six curves' tops by 0.3% on average. A search on a wider grid, with about four times the points, found no lower unbroken path for any of 20 curves drawn at random. The effect of strain or of carriers hasn't been checked against measurements.", "geometry_r2SCAN": {"vector_in_the_printed_cells_ang": [-2.814, 0.0, 0.0], "its_length_ang": 2.814, "gap_between_the_atomic_planes_ang": 1.589}, "straight_path": {"highest_energy_mJ_per_m2": {"r2SCAN": 1147, "PBEsol": 1212, "RPBE": 1089, "LDA": 1230}, "agreement": "The methods agree on the sign. They span 141, or 12% of their mean size.", "its_share_of_the_vector": 0.5, "steepest_slope_r2SCAN_GPa": 16.88, "curve_r2SCAN": {"share_of_the_vector": [0.1, 0.2, 0.3, 0.4, 0.5], "energy_mJ_per_m2": [222, 676, 997, 1112, 1147], "restoring_stress_GPa": [13.92, 15.87, 6.78, 2.52, 0.0], "expansion_along_the_normal_ang": [0.02, 0.05, 0.12, 0.18, 0.2], "shortest_distance_across_the_plane_ang": ["Re–Re 2.63", "Re–Re 2.57", "Re–Re 2.55", "Re–Re 2.54", "Re–Re 2.54"]}, "at_the_highest_point_r2SCAN": {"on_the_coarser_mesh_mJ_per_m2": 1145, "nearest_inequivalent_atoms": [{"element": "Re", "height_ang": -4.03, "neighbours_ang": "2 Re at 2.700, 2 Re at 2.731, 2 Re at 2.756, 4 Re at 2.794, 2 Re at 2.814", "bader_charge_e": 0.0}, {"element": "Re", "height_ang": -3.22, "neighbours_ang": "2 Re at 2.725, 2 Re at 2.748, 6 Re at 2.793, 2 Re at 2.814", "bader_charge_e": 0.0}, {"element": "Re", "height_ang": -1.72, "neighbours_ang": "1 Re at 2.537, 2 Re at 2.700, 2 Re at 2.725, 2 Re at 2.814, 4 Re at 2.826", "bader_charge_e": -0.02}, {"element": "Re", "height_ang": -0.81, "neighbours_ang": "1 Re at 2.537, 2 Re at 2.791, 2 Re at 2.814, 4 Re at 2.826, 4 Re at 3.130", "bader_charge_e": 0.03}], "cell_ang": [[2.814, 0.0, 0.0], [0.0, 4.55, 0.0], [0.0, 0.0, 21.373]], "atoms_ang": ["Re 0.000 3.413 0.774", "Re 1.407 1.138 1.538", "Re 1.407 3.413 3.120", "Re 0.000 1.138 3.907", "Re 0.000 3.413 5.462", "Re 1.407 1.138 6.268", "Re 1.407 3.413 7.767", "Re 0.000 1.138 8.678", "Re 1.407 3.413 10.304", "Re 0.000 1.138 11.215", "Re 0.000 3.413 12.714", "Re 1.407 1.138 13.520", "Re 1.407 3.413 15.075", "Re 0.000 1.138 15.862", "Re 0.000 3.413 17.444", "Re 1.407 1.138 18.208", "Re 1.407 3.413 19.797", "Re 0.000 1.138 20.558"]}}, "perfect_crystal_r2SCAN": {"space_group": "P6_3/mmc (194)", "unstrained_cell_to_which_the_indices_refer": {"a_ang": 2.759, "b_ang": 2.759, "c_ang": 4.461, "alpha": 90.0, "beta": 90.0, "gamma": 120.0}, "bulk_modulus_at_fixed_shape_and_sites_GPa": 387, "stress_xx_yy_zz_GPa_tension_positive": [11.3, 14.0, 0.0], "atoms": [{"element": "Re", "neighbours_ang": "4 Re at 2.741, 2 Re at 2.775, 4 Re at 2.782, 2 Re at 2.814", "bader_charge_e": 0.0}]}, "run_times": ["r²SCAN relaxation of the perfect crystal, in the DFT code (2 atoms): 23 s on 8 vCPUs (AMD EPYC).", "a search of paths of slip on the learned potential PET-MAD (10 atoms): 23 s on 16 vCPUs (AMD EPYC).", "r²SCAN single points of the perfect crystal, in the DFT code (18 atoms): 673 s on 8 vCPUs (Intel Xeon).", "r²SCAN relaxations and single points along a slip, in the DFT code, 2 runs (18 atoms): 732 to 2,233 s each on 16 vCPUs (Intel Xeon 6975P-C).", "PBEsol search for the perfect crystal's volume, in the DFT code (2 atoms): 11 s on 8 vCPUs (AMD EPYC).", "PBEsol single points on r²SCAN's structures, in the DFT code (18 atoms): 228 s on 16 vCPUs (Intel Xeon 6975P-C).", "RPBE search for the perfect crystal's volume, in the DFT code (2 atoms): 14 s on 8 vCPUs (AMD EPYC).", "RPBE single points on r²SCAN's structures, in the DFT code (18 atoms): 238 s on 16 vCPUs (AMD EPYC 9755).", "LDA search for the perfect crystal's volume, in the DFT code (2 atoms): 24 s on 8 vCPUs (Intel Xeon).", "LDA single points on r²SCAN's structures, in the DFT code (18 atoms): 219 s on 16 vCPUs (Intel Xeon 6975P-C)."]}